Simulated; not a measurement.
{"material": "Ia-3 La₂O₃(110) on Fd-3m ZnGa₂O₄(110)", "family": "junctions of semiconductors and insulators", "design": {"substrate": "ZnGa2O4", "film": "La2O3 Ia-3", "fit": 1}, "method": "One abrupt interface between two stoichiometric slabs in vacuum, at 0 K, with the film strained to the substrate. Indices are on the axes of each space group's standard setting. Each crystal was relaxed beforehand in r²SCAN+rVV10 in VASP. The learned potential PET-MAD ranked its faces and endings, and with D3 chose the arrangement, and but for magnetic metals and some other magnets set the film's thinning and inner displacements and each slab's far face, which DFT holds as they are. r²SCAN+rVV10 in our DFT code (PAW, 480 eV, dipole correction) relaxed up to 6 Å on each side of the interface, and the same atoms of each slab alone, for up to three pairs of endings. The values are those of the pair with the highest work of separation less the cost of its two cuts, which is the potential's less what the bare slabs gain in DFT. Band edges are those of the unstrained bulk crystals in HSE06, plus any spin–orbit shift from r²SCAN in VASP, lined up by the atoms' potentials in each slab's middle, and followed to the interface along any field there.", "check_against_measurements": {"summary": "The valence offsets were compared with published measurements on 103 pairs, whatever face was measured, and the conduction offsets on 40, many of them derived from measured gaps. They were 0.91 and 0.93 eV off (root mean square). Half of the valence offsets were within 0.38 eV, but 19 missed by over 1 eV, and the worst by 3.9 eV. Sorted afterwards, those with a face that is said to be made neutral by a partly filled plane, or with a warning of a field, did no better than predicting no change, and those with a gap of over 6 eV were about 1.2 eV off. The work and the dipole are unchecked. About a fifth of the library was added after this comparison: most of its magnets, ordered alloys and semimetals, every crystal of over 24 atoms, and those with Pr, Nd or a noble gas.", "properties": {"valence offset": {"bar": "missed, with a mean error in a change of 0.92 eV, against a bar of 0.35 and 1.76 for predicting no change", "least_change_taken_as_resolved": "0.95 eV"}, "conduction offset": {"bar": "missed, with a mean error in a change of 0.70 eV, against a bar of 0.35 and 1.42 for predicting no change", "least_change_taken_as_resolved": "0.95 eV"}}}, "known_limit": "Our DFT code often warns that a k-mesh, which is shifted off Γ, lacks the crystal's symmetry. For 107 bulk crystals with that warning, the HSE06 gaps were within 0.1 eV of VASP's. Its effect on the slabs is untested.", "warnings": ["Only those faces of La₂O₃ that have small cells were tried, so it may have one of lower energy.", "Nothing tests how far the two crystals would react in time, or whether this interface could be grown. Other faces, endings or oxygen contents can give very different values."], "caution": "Some of these results are doubtful; see the notes after them.", "substrate": {"formula": "ZnGa2O4", "space_group": "Fd-3m", "lattice_lengths_A": [8.322, 8.322, 8.322], "face": "(110)", "cells_in_the_ending": 1, "outer_planes_before_relaxing": "GaO₂, Zn₂Ga₂O₄ at 1.6 Å, Ga₂O₄ at 3.1 Å (the cut goes through a plane of Ga₂O₄, and leaves it partly filled, with GaO₂)", "on_the_relaxed_bare_face": "each element's outermost atom lies at a depth of 0.0 Å for O, 0.4 Å for Ga and 1.4 Å for Zn", "hse06_gap_eV": 4.42, "r2scan_rvv10_gap_without_spin_orbit_coupling_eV": 3.2, "spin_orbit_coupling_included": true, "bare_ionisation_energy_eV": 8.62, "bare_electron_affinity_eV": 4.2}, "film": {"formula": "La2O3", "space_group": "Ia-3", "lattice_lengths_A": [11.335, 11.335, 11.335], "face": "(110)", "cells_in_the_ending": 1, "outer_planes_before_relaxing": "LaO₃, La₃O₃ at 0.4 Å, La₃O₄ at 2.2 Å, LaO₂ at 2.5 Å", "on_the_relaxed_bare_face": "each element's outermost atom lies at a depth of 0.0 Å for O and 0.1 Å for La", "note": "The lattice lengths are the unstrained crystal's, and the bare levels the strained film's.", "hse06_gap_eV": 4.91, "r2scan_rvv10_gap_without_spin_orbit_coupling_eV": 3.78, "spin_orbit_coupling_included": true, "bare_ionisation_energy_eV": 5.29, "bare_electron_affinity_eV": 0.38}, "fit": "1 cell of La₂O₃(110) on 2 of ZnGa₂O₄(110), with [1-1-1] along [1-1-2], in 98.0 Å² and 296 atoms; the film is strained by +3.8% and +3.8% in the plane and −3.4% along its normal", "values": {"valence_offset_eV": 1.14, "conduction_offset_eV": 1.63, "work_of_separation_J_per_m2": 1.36, "shortest_distance_across_A": 1.86, "interface_dipole_eV": -2.18, "alignment": "staggered (type II), with the lower conduction edge in ZnGa₂O₄ and the higher valence edge in La₂O₃"}, "standard_errors": {}, "definitions": {"valence_offset_eV": "The film's valence edge less the substrate's.", "conduction_offset_eV": "The film's conduction edge less the substrate's.", "work_of_separation_J_per_m2": "The energy to part the interface into two relaxed slabs, with the film still strained.", "shortest_distance_across_A": "The shortest distance between an atom of the substrate and one of the film.", "interface_dipole_eV": "How far joining raises the film's levels against the substrate's, from where a common vacuum level puts them."}, "search": ["the learned potential PET-MAD, with D3's dispersion, relaxed 32 placings of 2 pairs of endings, and has a work of separation of 1.48 J/m² for this one", "ZnGa₂O₄ ends, before relaxing and in one cell of its face, in GaO₂, Zn₂Ga₂O₄ at 1.6 Å, Ga₂O₄ at 3.1 Å (the cut goes through a plane of Ga₂O₄, and leaves it partly filled, with GaO₂)", "La₂O₃ ends, before relaxing and in one cell of its face, in LaO₃, La₃O₃ at 0.4 Å, La₃O₄ at 2.2 Å, LaO₂ at 2.5 Å"], "other_endings": ["in the same DFT with La₂O₃ ending in La₃O₄, LaO₂ at 0.4 Å, LaO₃ at 2.0 Å, La₃O₃ at 2.4 Å, which ranks 0.10 J/m² behind: valence offset +1.61 eV, conduction offset +2.10 eV, dipole −1.82 eV and work of separation 1.26 J/m², with a bare ionisation energy of 5.19 eV for La₂O₃ and O–Ga nearest across (its joined cell's furthest atom, of O, moved 0.59 Å)"], "bonding": "shortest distance across 1.86 Å (O–Ga, the film's atom first); contacts within 1.17 times their covalent radii and 0.7 Å of both atoms' shortest: O–Ga 3.1 per nm² at 1.86–1.93 Å, La–O 4.1 per nm² at 2.41–2.69 Å", "structure": {"cell_A": [[5.885, 8.322, 0.0], [-5.885, 8.322, 0.0], [0.0, 0.0, 53.76]], "symbols": "O Ga O Zn Zn Ga Ga O O O O O O Ga Ga O O Zn Zn Ga Ga O O O O O O Ga Ga O O Zn Zn Ga Ga O O O O O O Ga Ga O O Zn Zn Ga Ga O O O O O O Ga Ga O O Zn Zn Ga Ga O O O O O O Ga Ga O O Zn Zn Ga Ga O O O O O O Ga Ga O O Zn Zn Ga Ga O O O O O Ga O O Ga O Zn Zn Ga Ga O O O O O O Ga Ga O O Zn Zn Ga Ga O O O O O O Ga Ga O O Zn Zn Ga Ga O O O O O O Ga Ga O O Zn Zn Ga Ga O O O O O O Ga Ga O O Zn Zn Ga Ga O O O O O O Ga Ga O O Zn Zn Ga Ga O O O O O O Ga Ga O O Zn Zn Ga Ga O O O O O Ga O La O O O La La O O O La O La O O La La O O La O La O O O La La O O O La O La O O La La O O La O La O O O La La O O O La O La O O La La O O La O La O O O La La O O O La O La O O La La O O La O La O O O La La O O O La O La O O La La O O La O", "substrate_atoms": 196, "positions_from_the_learned_potential_A": [[2.95, 4.87, 7.03], [-2.94, 11.5, 7.45], [-2.94, 9.61, 7.41], [2.94, 6.18, 8.42], [-0.0, 3.94, 9.04], [-4.28, 9.24, 8.81], [-1.6, 9.24, 8.81], [-1.55, 11.25, 8.78], [4.46, 7.41, 8.73], [1.55, 2.93, 8.78], [1.43, 7.41, 8.73], [-2.94, 9.49, 10.18], [0.0, 0.96, 9.92], [0.0, 7.22, 9.99], [-2.94, 11.45, 10.26], [2.94, 5.07, 10.29], [0.0, 5.3, 10.31], [-0.0, 2.03, 11.63], [-2.94, 8.23, 11.7], [-1.49, 13.56, 11.64], [1.49, 5.24, 11.65], [1.31, 7.18, 11.63], [1.58, 3.22, 11.66], [4.57, 7.18, 11.63], [-1.58, 11.54, 11.66], [-0.0, 5.3, 12.97], [2.94, 5.11, 12.97], [-2.94, 11.44, 13.11], [0.0, 7.28, 13.11], [0.0, 0.95, 13.24], [-2.94, 9.46, 13.24], [2.94, 6.24, 14.58], [0.0, 4.16, 14.58], [-4.41, 9.36, 14.58], [-1.47, 9.36, 14.58], [-1.61, 11.35, 14.58], [4.55, 7.38, 14.58], [1.61, 3.03, 14.58], [1.34, 7.38, 14.58], [-2.94, 9.46, 15.92], [0.0, 0.95, 15.92], [0.0, 7.28, 16.05], [-2.94, 11.44, 16.05], [2.94, 5.11, 16.19], [-0.0, 5.3, 16.19], [0.0, 2.08, 17.52], [-2.94, 8.32, 17.52], [-1.47, 13.52, 17.52], [1.47, 5.2, 17.52], [1.34, 7.19, 17.52], [1.61, 3.22, 17.52], [4.55, 7.19, 17.52], [-1.61, 11.54, 17.52], [-0.0, 5.3, 18.86], [2.94, 5.11, 18.86], [-2.94, 11.44, 18.99], [0.0, 7.28, 18.99], [0.0, 0.95, 19.13], [-2.94, 9.46, 19.13], [2.94, 6.24, 20.46], [0.0, 4.16, 20.46], [-4.41, 9.36, 20.46], [-1.47, 9.36, 20.46], [-1.61, 11.35, 20.46], [4.55, 7.38, 20.46], [1.61, 3.03, 20.46], [1.34, 7.38, 20.46], [-2.94, 9.46, 21.8], [-0.0, 0.95, 21.8], [0.0, 7.28, 21.94], [-2.94, 11.44, 21.94], [2.94, 5.11, 22.07], [-0.0, 5.3, 22.07], [0.03, 2.05, 23.38], [-2.95, 8.24, 23.32], [-1.48, 13.55, 23.37], [1.48, 5.23, 23.38], [1.3, 7.18, 23.42], [1.59, 3.24, 23.42], [4.58, 7.18, 23.45], [-1.59, 11.56, 23.41], [-0.01, 5.3, 24.76], [2.94, 5.11, 24.73], [-2.93, 11.5, 24.89], [-0.03, 7.25, 25.02], [0.01, 0.95, 25.1], [-2.96, 9.5, 24.83], [2.85, 6.22, 26.4], [0.02, 3.83, 25.91], [-4.27, 9.22, 26.23], [-1.61, 9.34, 26.15], [-1.57, 11.27, 26.34], [4.52, 7.34, 26.38], [1.6, 2.91, 26.29], [1.36, 7.44, 26.28], [-2.97, 9.48, 27.64], [-3.43, 11.51, 28.06], [2.77, 5.03, 27.89], [-2.93, 4.87, 7.03], [2.95, 11.5, 7.45], [2.94, 9.61, 7.41], [-2.94, 6.18, 8.42], [-0.0, 12.27, 9.04], [1.6, 9.24, 8.81], [4.28, 9.24, 8.81], [-1.55, 2.92, 8.78], [-1.43, 7.41, 8.73], [1.55, 11.25, 8.78], [-4.46, 7.41, 8.73], [2.94, 9.49, 10.18], [0.0, 9.28, 9.92], [0.0, 15.55, 9.99], [2.94, 11.45, 10.26], [-2.94, 5.07, 10.29], [0.0, 13.62, 10.31], [-0.0, 10.35, 11.63], [2.94, 8.23, 11.7], [-1.49, 5.24, 11.64], [1.49, 13.56, 11.65], [-4.57, 7.18, 11.63], [1.58, 11.54, 11.66], [-1.31, 7.18, 11.63], [-1.58, 3.22, 11.66], [0.0, 13.62, 12.97], [-2.94, 5.11, 12.97], [2.94, 11.44, 13.11], [0.0, 15.6, 13.11], [-0.0, 9.27, 13.24], [2.94, 9.46, 13.24], [-2.94, 6.24, 14.58], [0.0, 12.48, 14.58], [1.47, 9.36, 14.58], [4.41, 9.36, 14.58], [-1.61, 3.03, 14.58], [-1.34, 7.38, 14.58], [1.61, 11.35, 14.58], [-4.55, 7.38, 14.58], [2.94, 9.46, 15.92], [-0.0, 9.27, 15.92], [0.0, 15.6, 16.05], [2.94, 11.44, 16.05], [-2.94, 5.11, 16.19], [0.0, 13.62, 16.19], [0.0, 10.4, 17.52], [2.94, 8.32, 17.52], [-1.47, 5.2, 17.52], [1.47, 13.52, 17.52], [-4.55, 7.19, 17.52], [1.61, 11.54, 17.52], [-1.34, 7.19, 17.52], [-1.61, 3.22, 17.52], [0.0, 13.62, 18.86], [-2.94, 5.11, 18.86], [2.94, 11.44, 18.99], [0.0, 15.6, 18.99], [-0.0, 9.27, 19.13], [2.94, 9.46, 19.13], [-2.94, 6.24, 20.46], [0.0, 12.48, 20.46], [1.47, 9.36, 20.46], [4.41, 9.36, 20.46], [-1.61, 3.03, 20.46], [-1.34, 7.38, 20.46], [1.61, 11.35, 20.46], [-4.55, 7.38, 20.46], [2.94, 9.46, 21.8], [-0.0, 9.27, 21.8], [0.0, 15.6, 21.94], [2.94, 11.44, 21.94], [-2.94, 5.11, 22.07], [0.0, 13.62, 22.07], [-0.0, 10.39, 23.36], [2.93, 8.21, 23.29], [-1.48, 5.23, 23.39], [1.49, 13.55, 23.38], [-4.57, 7.17, 23.41], [1.59, 11.55, 23.43], [-1.32, 7.19, 23.44], [-1.57, 3.23, 23.41], [0.02, 13.58, 24.73], [-2.93, 5.09, 24.76], [2.97, 11.47, 24.84], [0.02, 15.5, 25.02], [0.02, 9.36, 25.09], [2.93, 9.49, 24.81], [-2.91, 6.24, 26.48], [0.02, 12.09, 25.84], [1.62, 9.24, 26.19], [4.28, 9.19, 26.11], [-1.56, 2.89, 26.31], [-1.39, 7.5, 26.36], [1.61, 11.24, 26.42], [-4.46, 7.38, 26.27], [3.01, 9.42, 27.56], [3.02, 11.43, 27.78], [-2.68, 4.96, 27.89], [1.91, 11.68, 46.72], [0.96, 4.91, 46.63], [0.28, 0.88, 46.73], [-2.64, 5.34, 46.52], [-4.25, 7.18, 46.49], [1.52, 7.15, 46.55], [-2.74, 8.86, 46.25], [0.37, 13.2, 46.33], [0.89, 9.49, 46.44], [1.81, 2.63, 46.37], [3.3, 7.24, 45.15], [-0.97, 4.84, 45.04], [3.31, 11.17, 44.97], [-2.24, 11.48, 44.84], [-0.99, 9.34, 44.85], [4.85, 9.21, 44.81], [0.23, 7.07, 44.69], [0.51, 15.63, 44.48], [-1.07, 13.62, 44.55], [0.52, 2.78, 44.47], [1.94, 7.46, 42.96], [-2.63, 9.02, 42.94], [-2.22, 5.14, 42.98], [0.54, 9.55, 42.8], [2.26, 11.33, 42.79], [-3.55, 11.29, 42.79], [0.52, 13.07, 42.76], [3.62, 9.17, 42.66], [3.23, 5.34, 42.64], [-3.91, 6.89, 42.61], [0.53, 3.12, 41.18], [-1.03, 8.95, 41.09], [0.58, 7.0, 41.09], [0.2, 15.64, 40.99], [-0.99, 5.08, 40.89], [-0.99, 13.4, 40.89], [-2.19, 11.17, 40.79], [3.33, 11.49, 40.69], [4.94, 9.54, 40.68], [-2.51, 7.04, 40.6], [1.95, 3.29, 39.15], [0.66, 13.16, 39.12], [0.27, 9.3, 39.11], [3.38, 5.39, 38.98], [1.63, 7.18, 38.95], [-4.32, 7.17, 38.95], [3.38, 8.94, 38.92], [0.26, 5.02, 38.8], [0.66, 1.16, 38.79], [1.94, 11.05, 38.75], [-2.51, 7.28, 37.31], [-0.96, 13.12, 37.22], [-2.55, 11.15, 37.22], [-2.2, 3.16, 37.12], [4.89, 9.25, 37.01], [-0.99, 9.24, 37.01], [0.21, 15.34, 36.91], [0.57, 7.33, 36.81], [-1.02, 5.37, 36.81], [0.53, 11.21, 36.72], [-3.92, 7.44, 35.28], [3.24, 9.0, 35.24], [3.64, 5.14, 35.23], [0.52, 1.23, 35.11], [-3.61, 11.31, 35.08], [2.33, 11.32, 35.08], [0.52, 4.78, 35.05], [-2.25, 9.19, 34.93], [-2.65, 5.33, 34.92], [1.95, 6.88, 34.88], [0.56, 11.46, 33.46], [4.83, 8.93, 33.34], [0.56, 15.3, 33.37], [0.23, 7.36, 33.26], [-1.0, 13.43, 33.12], [-0.99, 5.1, 33.13], [3.69, 11.15, 33.06], [-2.51, 11.49, 33.01], [-0.89, 9.55, 32.97], [3.35, 7.03, 32.95], [1.96, 11.63, 31.38], [0.69, 4.84, 31.44], [0.26, 1.02, 31.42], [-2.5, 5.34, 31.31], [-4.23, 7.09, 31.17], [1.58, 7.23, 31.13], [-2.49, 8.93, 31.24], [0.24, 13.33, 31.06], [0.6, 9.56, 31.01], [1.93, 2.75, 31.13], [3.65, 7.3, 30.02], [-0.85, 4.92, 29.49], [3.5, 11.16, 29.57], [-2.19, 11.43, 29.56], [-1.16, 9.14, 29.4], [5.0, 9.13, 29.38], [-0.22, 7.09, 29.64], [0.49, 15.64, 29.28], [-1.11, 13.89, 29.11], [0.78, 2.92, 29.0]], "relaxed_positions_A": [[2.95, 4.87, 7.03], [-2.94, 11.5, 7.45], [-2.94, 9.61, 7.41], [2.94, 6.18, 8.42], [-0.0, 3.94, 9.04], [-4.28, 9.24, 8.81], [-1.6, 9.24, 8.81], [-1.55, 11.25, 8.78], [4.46, 7.41, 8.73], [1.55, 2.93, 8.78], [1.43, 7.41, 8.73], [-2.94, 9.49, 10.18], [0.0, 0.96, 9.92], [0.0, 7.22, 9.99], [-2.94, 11.45, 10.26], [2.94, 5.07, 10.29], [0.0, 5.3, 10.31], [0.0, 2.03, 11.63], [-2.94, 8.23, 11.7], [-1.49, 13.56, 11.64], [1.49, 5.24, 11.65], [1.31, 7.18, 11.63], [1.58, 3.22, 11.66], [4.57, 7.18, 11.63], [-1.58, 11.54, 11.66], [0.0, 5.3, 12.97], [2.94, 5.11, 12.97], [-2.94, 11.44, 13.11], [0.0, 7.28, 13.11], [0.0, 0.95, 13.24], [-2.94, 9.46, 13.24], [2.94, 6.24, 14.58], [0.0, 4.16, 14.58], [-4.41, 9.36, 14.58], [-1.47, 9.36, 14.58], [-1.61, 11.35, 14.58], [4.55, 7.38, 14.58], [1.61, 3.03, 14.58], [1.34, 7.38, 14.58], [-2.94, 9.46, 15.92], [0.0, 0.95, 15.92], [0.0, 7.28, 16.05], [-2.94, 11.44, 16.05], [2.94, 5.11, 16.19], [0.0, 5.3, 16.19], [0.0, 2.08, 17.52], [-2.94, 8.32, 17.52], [-1.47, 13.52, 17.52], [1.47, 5.2, 17.52], [1.34, 7.19, 17.52], [1.61, 3.22, 17.52], [4.55, 7.19, 17.52], [-1.61, 11.54, 17.52], [0.0, 5.3, 18.86], [2.94, 5.11, 18.86], [-2.94, 11.44, 18.99], [0.0, 7.28, 18.99], [0.0, 0.95, 19.13], [-2.94, 9.46, 19.13], [2.94, 6.24, 20.46], [0.0, 4.16, 20.46], [-4.41, 9.36, 20.46], [-1.47, 9.36, 20.46], [-1.61, 11.35, 20.46], [4.55, 7.38, 20.46], [1.61, 3.03, 20.46], [1.34, 7.38, 20.46], [-2.94, 9.46, 21.8], [0.0, 0.95, 21.8], [0.0, 7.28, 21.94], [-2.94, 11.44, 21.94], [2.94, 5.11, 22.07], [0.0, 5.3, 22.07], [0.03, 2.06, 23.4], [-2.95, 8.25, 23.35], [-1.48, 13.54, 23.38], [1.48, 5.22, 23.4], [1.31, 7.18, 23.4], [1.6, 3.24, 23.41], [4.58, 7.17, 23.42], [-1.59, 11.55, 23.39], [-0.01, 5.3, 24.76], [2.94, 5.11, 24.72], [-2.93, 11.5, 24.91], [-0.02, 7.26, 25.02], [0.02, 0.94, 25.08], [-2.96, 9.51, 24.84], [2.87, 6.21, 26.42], [0.0, 3.9, 26.03], [-4.26, 9.23, 26.24], [-1.6, 9.35, 26.16], [-1.54, 11.27, 26.3], [4.51, 7.35, 26.32], [1.58, 2.92, 26.3], [1.39, 7.43, 26.27], [-2.96, 9.5, 27.64], [-3.51, 11.51, 28.12], [2.79, 5.0, 27.87], [-2.93, 4.87, 7.03], [2.95, 11.5, 7.45], [2.94, 9.61, 7.41], [-2.94, 6.18, 8.42], [-0.0, 12.27, 9.04], [1.6, 9.24, 8.81], [4.28, 9.24, 8.81], [-1.55, 2.92, 8.78], [-1.43, 7.41, 8.73], [1.55, 11.25, 8.78], [-4.46, 7.41, 8.73], [2.94, 9.49, 10.18], [0.0, 9.28, 9.92], [0.0, 15.55, 9.99], [2.94, 11.45, 10.26], [-2.94, 5.07, 10.29], [0.0, 13.62, 10.31], [0.0, 10.35, 11.63], [2.94, 8.23, 11.7], [-1.49, 5.24, 11.64], [1.49, 13.56, 11.65], [-4.57, 7.18, 11.63], [1.58, 11.54, 11.66], [-1.31, 7.18, 11.63], [-1.58, 3.22, 11.66], [0.0, 13.62, 12.97], [-2.94, 5.11, 12.97], [2.94, 11.44, 13.11], [0.0, 15.6, 13.11], [0.0, 9.27, 13.24], [2.94, 9.46, 13.24], [-2.94, 6.24, 14.58], [0.0, 12.48, 14.58], [1.47, 9.36, 14.58], [4.41, 9.36, 14.58], [-1.61, 3.03, 14.58], [-1.34, 7.38, 14.58], [1.61, 11.35, 14.58], [-4.55, 7.38, 14.58], [2.94, 9.46, 15.92], [0.0, 9.27, 15.92], [0.0, 15.6, 16.05], [2.94, 11.44, 16.05], [-2.94, 5.11, 16.19], [0.0, 13.62, 16.19], [0.0, 10.4, 17.52], [2.94, 8.32, 17.52], [-1.47, 5.2, 17.52], [1.47, 13.52, 17.52], [-4.55, 7.19, 17.52], [1.61, 11.54, 17.52], [-1.34, 7.19, 17.52], [-1.61, 3.22, 17.52], [0.0, 13.62, 18.86], [-2.94, 5.11, 18.86], [2.94, 11.44, 18.99], [0.0, 15.6, 18.99], [0.0, 9.27, 19.13], [2.94, 9.46, 19.13], [-2.94, 6.24, 20.46], [0.0, 12.48, 20.46], [1.47, 9.36, 20.46], [4.41, 9.36, 20.46], [-1.61, 3.03, 20.46], [-1.34, 7.38, 20.46], [1.61, 11.35, 20.46], [-4.55, 7.38, 20.46], [2.94, 9.46, 21.8], [0.0, 9.27, 21.8], [0.0, 15.6, 21.94], [2.94, 11.44, 21.94], [-2.94, 5.11, 22.07], [0.0, 13.62, 22.07], [-0.0, 10.39, 23.39], [2.94, 8.22, 23.31], [-1.47, 5.23, 23.4], [1.49, 13.55, 23.39], [-4.57, 7.18, 23.39], [1.6, 11.55, 23.42], [-1.31, 7.19, 23.42], [-1.57, 3.23, 23.39], [0.02, 13.58, 24.72], [-2.93, 5.08, 24.74], [2.98, 11.47, 24.84], [0.03, 15.51, 25.02], [0.04, 9.34, 25.08], [2.93, 9.5, 24.81], [-2.89, 6.25, 26.48], [0.04, 12.12, 25.89], [1.64, 9.24, 26.21], [4.3, 9.19, 26.11], [-1.56, 2.89, 26.28], [-1.39, 7.52, 26.32], [1.61, 11.24, 26.45], [-4.44, 7.39, 26.24], [3.05, 9.41, 27.55], [3.03, 11.44, 27.79], [-2.58, 4.96, 27.83], [1.81, 11.68, 46.88], [0.86, 4.92, 46.8], [0.17, 0.89, 46.9], [-2.75, 5.35, 46.69], [-4.36, 7.19, 46.66], [1.41, 7.15, 46.72], [-2.85, 8.87, 46.41], [0.27, 13.21, 46.5], [0.78, 9.49, 46.61], [1.7, 2.64, 46.54], [3.19, 7.24, 45.32], [-1.08, 4.84, 45.21], [3.2, 11.18, 45.14], [-2.35, 11.49, 45.0], [-1.1, 9.35, 45.01], [4.74, 9.21, 44.98], [0.12, 7.08, 44.85], [0.4, 15.63, 44.64], [-1.17, 13.63, 44.72], [0.41, 2.79, 44.64], [1.84, 7.47, 43.12], [-2.74, 9.02, 43.11], [-2.33, 5.14, 43.14], [0.43, 9.55, 42.97], [2.15, 11.33, 42.95], [-3.66, 11.29, 42.95], [0.41, 13.08, 42.92], [3.51, 9.17, 42.83], [3.12, 5.34, 42.81], [-4.02, 6.89, 42.77], [0.42, 3.13, 41.34], [-1.14, 8.96, 41.26], [0.47, 7.0, 41.25], [0.1, 15.64, 41.16], [-1.1, 5.09, 41.05], [-1.1, 13.41, 41.05], [-2.3, 11.18, 40.95], [3.22, 11.5, 40.85], [4.83, 9.54, 40.85], [-2.62, 7.05, 40.76], [1.84, 3.29, 39.32], [0.55, 13.17, 39.28], [0.16, 9.31, 39.27], [3.27, 5.39, 39.15], [1.52, 7.18, 39.12], [-4.43, 7.18, 39.11], [3.27, 8.95, 39.09], [0.15, 5.02, 38.96], [0.55, 1.17, 38.96], [1.83, 11.05, 38.92], [-2.62, 7.29, 37.47], [-1.07, 13.12, 37.38], [-2.66, 11.16, 37.39], [-2.31, 3.16, 37.28], [4.78, 9.25, 37.18], [-1.1, 9.25, 37.18], [0.1, 15.34, 37.08], [0.46, 7.34, 36.98], [-1.13, 5.37, 36.98], [0.42, 11.22, 36.89], [-4.03, 7.45, 35.44], [3.13, 9.01, 35.41], [3.53, 5.15, 35.4], [0.41, 1.23, 35.28], [-3.72, 11.32, 35.24], [2.22, 11.32, 35.24], [0.41, 4.78, 35.21], [-2.36, 9.2, 35.09], [-2.75, 5.33, 35.08], [1.85, 6.88, 35.04], [0.45, 11.45, 33.57], [4.72, 8.94, 33.51], [0.46, 15.32, 33.49], [0.11, 7.36, 33.39], [-1.11, 13.44, 33.3], [-1.11, 5.1, 33.3], [3.57, 11.16, 33.18], [-2.64, 11.49, 33.12], [-1.03, 9.55, 33.13], [3.24, 7.04, 33.09], [1.83, 11.62, 31.53], [0.57, 4.84, 31.54], [0.15, 1.05, 31.52], [-2.62, 5.35, 31.43], [-4.36, 7.1, 31.32], [1.45, 7.23, 31.31], [-2.61, 8.94, 31.35], [0.12, 13.33, 31.17], [0.49, 9.56, 31.13], [1.83, 2.76, 31.24], [3.52, 7.32, 30.12], [-0.97, 4.92, 29.65], [3.34, 11.18, 29.6], [-2.31, 11.43, 29.64], [-1.25, 9.14, 29.55], [4.88, 9.15, 29.51], [-0.32, 7.09, 29.73], [0.36, 15.65, 29.36], [-1.22, 13.9, 29.26], [0.68, 2.94, 29.0]], "largest_force_eV_per_A": 0.126}, "notes_on_the_results": {"warnings": ["ZnGa₂O₄'s bare levels, and so the dipole, are those of its partly filled plane, and may be far from a real surface's. So may the line-up, where the crystals hardly bond."]}, "run_times": ["structure search with the learned potential PET-MAD and D3 (296 atoms): 949 s on 16 vCPUs (AMD EPYC).", "r²SCAN+rVV10 potentials and edges of a bulk crystal in our DFT code, 2 runs (14 to 40 atoms): 4 to 14 s each on 16 vCPUs (AMD EPYC).", "HSE06 band edges of a bulk crystal in our DFT code (14 atoms): 18 s on 16 vCPUs (Intel Xeon).", "HSE06 band edges of a bulk crystal in our DFT code (40 atoms): 18 s on 60 vCPUs (AMD EPYC).", "r²SCAN+rVV10 relaxation of a slab in our DFT code, 5 runs (100 to 296 atoms): 193 to 3,544 s each on 16 vCPUs (AMD EPYC, Intel Xeon).", "r²SCAN+rVV10 single point of a slab in our DFT code, 5 runs (100 to 296 atoms): 60 to 362 s each on 16 vCPUs (Intel Xeon)."]}